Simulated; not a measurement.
{"reaction": "TiCl4 + SiCl3 → TiCl3 + SiCl4", "what": "Abstraction in the gas: SiCl3 takes Cl from Ti.", "about": "One reaction of two uncharged molecules in the gas. The first is a precursor for atomic layer or chemical vapour deposition, a fragment of one or the product of its earlier exchanges, and the other a co-reactant, etchant, by-product or radical that it may meet. Such reactions run where doses overlap, and are only analogues of those on a surface. The reaction was listed by rule, so the same pair may react faster in another way, and its molecules may never have been made. Each is taken as a monomer, though some, such as BH3 and many of Al's, dimerise. Formulas show which atoms are joined, and no multiple bonds.", "method": {"program": "PySCF 2.15.1, in Gaussian basis sets with density fitting. Elements beyond Kr have scalar-relativistic core potentials, and lighter ones no relativity.", "search": "The learned potential OrbMol-v2 searched each molecule's shapes, conformers and spins. It sought the path from random guesses with the bonds half made, and by drawing the free molecules together, and followed each saddle down on both sides. Isomers of one complex are taken to interconvert freely.", "structures": "The lowest few forms of each molecule and the lowest path's saddles were relaxed in ωB97X-D3(BJ), in def2-TZVP with def2-SVP on C and H. So were that path's intermediates, and the reactants' complex and the deepest one where the potential binds them by over 34 kJ/mol, in one whole spin. That functional also gave the harmonic vibrations (by finite differences), the dipoles, the Mayer bond orders and the Hirshfeld charges, whose free atoms are spherical, spin-restricted Hartree–Fock ones.", "energies": "Single points on those structures in def2-TZVPD, with no counterpoise correction. ωB97M-V is the main method, and each molecule has the spin that is lowest in it. Open shells are unrestricted, and so is a singlet saddle, pair's complex or molecule with a partly filled d shell, where ωB97X-D3(BJ) finds that lower. Those states were tested for stability only in that functional, from which the others start. The d⁰ molecules of Cr, Ru and Os were tested too, unless a doubt says otherwise, but are taken as open shells only where all four functionals prefer that by 8 kJ/mol or more, since exact exchange favours it. Other singlet molecules are restricted and untested. r²SCAN has no exact exchange, and usually puts barriers too low. Spin–orbit coupling is left out, but for the levels of free O, OH and halogen atoms, which are from separate first-order PBE0 runs in our DFT code.", "CCSD(T)": "On restricted Hartree–Fock orbitals with a frozen core, in def2-TZVPP, plus MP2's change on going to def2-QZVPP. It isn't extrapolated to a complete basis. Transition metals' outer s and p shells, and the d shells of Ga to Br and In to I, are correlated in these valence bases with no counterpoise correction, which overbinds their saddles and complexes (by up to 26 kJ/mol, or 39%, in a few tests in MP2).", "thermal_terms": "Ideal gases at 1 bar, of rigid rotors with unscaled harmonic vibrations, each in one conformer. The entropy of modes under about 100 cm⁻¹ is damped by Grimme's formula. All the methods share these terms.", "rates": "Transition-state theory from the free reactants over each saddle, with Eckart's tunnelling. That is in series with their meeting, as hard spheres 5 Å across, and with the products' parting, by detailed balance with such a meeting (or for a single product, with its falling apart at kT/h). They're forward rates, in the limit of high pressure, with any complex in a steady state. An error of 10 kJ/mol changes one eightfold at 300 °C. The shared entropies' error can be tenfold too, and isn't in the spread."}, "known_errors": ["Against measurements on small molecules, ωB97M-V missed three of our five marks. Its reaction enthalpies are off by 7 kJ/mol on average (8%) in 27 cases with no transition metal, which passed, and by 20 (24%) in 14 with one, which missed. Its 16 rates of abstraction are off threefold on average, which passed. Its 12 other rates are off twentyfold, and their changes between like cases by 106%, which missed. The worst are its only two of transition metals: Ti(NMe2)4 with NH3 is ten million times too slow, for no known reason, and Fe(CO)4 with H2, which changes spin, 20,000 times too fast. Its 20 activation energies are off by 7 kJ/mol (42%), which missed. In that order CCSD(T), which lacks that Ti case, is off by 6%, 16%, elevenfold, eightfold and 21%. Four more cases have no calculated rate. Nearly all the rates are of silanes and germanes, and none is of Mo, W, Ru, Rh or Ir, nor of an exchange between centres, a silylation, an addition to an oxo or a transfer of O.", "In 47 random cases with a rate, most of them small, a separate search from other random starts gave one over ten times higher in 1 (2%), by 300,000 times, and over ten times lower in 2.", "DFT refines only the potential's lowest saddle for a stage, unless that fails. "], "molecules": {"TiCl4": {"spin": "singlet", "reacting_bonds": ["Ti–Cl 2.16 Å, order 1.20"], "dipole_D": 0.0, "symmetry_number": 12}, "SiCl3": {"spin": "doublet", "dipole_D": 0.59, "symmetry_number": 3}, "TiCl3": {"spin": "doublet", "dipole_D": 0.0, "symmetry_number": 6}, "SiCl4": {"spin": "singlet", "reacting_bonds": ["Si–Cl 2.02 Å, order 1.25"], "charges_e": ["Si +0.34"], "dipole_D": 0.01, "symmetry_number": 12}}, "reaction_enthalpy_at_298_K_kJ_mol": {"ωB97M-V": -118.4, "PW6B95-D3(BJ)": -89.0, "PBE0-D3(BJ)": -81.5, "r²SCAN-D4": -43.4, "CCSD(T)": -85.9, "range": "75.0 kJ/mol, 90% of their mean size", "signs": "agree"}, "of_which_zero_point_kJ_mol": 0.6, "reaction_entropy_at_298_K_J_mol_K": -5.4, "ωB97M-V_reaction_free_energy_at_1_bar_kJ_mol": {"100 °C": -116.2, "200 °C": -115.4, "300 °C": -114.5, "400 °C": -113.5}, "paths": [{"whole_spin": "doublet", "tries": 192, "path": "The lowest found. A lower one may exist.", "stages": [{"saddle_between": "the reactants' complex and the products' complex, by descents in DFT", "imaginary_mode_cm-1": "114i", "enthalpy_over_the_free_reactants_at_298_K_kJ_mol": {"ωB97M-V": -6.3, "PW6B95-D3(BJ)": -10.7, "PBE0-D3(BJ)": -9.4, "r²SCAN-D4": 1.6, "CCSD(T)": 4.3, "range": "15.0 kJ/mol, of values near zero", "signs": "differ"}, "of_which_zero_point_kJ_mol": 2.5, "entropy_at_298_K_J_mol_K": -172.1, "parting": ["Ti–Cl 2.27 Å, order 0.87"], "forming": ["Si–Cl 2.53 Å, order 0.42"], "other_bonds_between_the_two": ["Ti–Si 2.75 Å, order 0.45"], "charge_on_the_first_reactants_atoms_e": -0.06, "spin_on_them": 0.61, "structure_Å": "Ti 0.00 0.00 0.00; Cl 1.10 0.11 1.86; Cl 1.37 0.03 -1.81; Cl -0.92 1.95 -0.39; Cl -1.53 -1.53 -0.15; Cl 3.67 -1.71 -0.31; Si 1.70 -2.11 -0.49; Cl 1.28 -3.20 -2.14; Cl 1.21 -3.27 1.10"}], "lowest_complexes_found": [{"what": "the products' complex", "enthalpy_over_the_free_reactants_at_298_K_kJ_mol": {"ωB97M-V": -140.7, "PW6B95-D3(BJ)": -112.4, "PBE0-D3(BJ)": -103.1, "r²SCAN-D4": -55.9, "range": "84.8 kJ/mol, 82% of their mean size", "signs": "agree"}, "entropy_at_298_K_J_mol_K": -144.3, "parting": ["Ti–Cl 3.67 Å, order 0.02"], "forming": ["Si–Cl 2.00 Å, order 1.31"], "other_bonds_between_the_two": ["Ti–Cl 2.51 Å, order 0.40"], "charge_on_the_first_reactants_atoms_e": -0.33, "spin_on_them": 0.97}, {"what": "the reactants' complex", "enthalpy_over_the_free_reactants_at_298_K_kJ_mol": {"ωB97M-V": -15.0, "PW6B95-D3(BJ)": -23.7, "PBE0-D3(BJ)": -21.8, "r²SCAN-D4": -14.1, "range": "9.6 kJ/mol, 51% of their mean size", "signs": "agree"}, "entropy_at_298_K_J_mol_K": -164.6, "parting": ["Ti–Cl 2.18 Å, order 1.14"], "forming": ["Si–Cl 3.11 Å, order 0.06"], "other_bonds_between_the_two": ["Ti–Si 2.85 Å, order 0.37"], "charge_on_the_first_reactants_atoms_e": -0.06, "spin_on_them": 0.43}]}], "rates": {"°C": [100, 200, 300, 400], "log10_rate_constant_cm3_per_molecule_and_s": {"ωB97M-V": [-14.6, -14.8, -14.8, -14.8], "PW6B95-D3(BJ)": [-14.0, -14.3, -14.4, -14.5], "PBE0-D3(BJ)": [-14.2, -14.4, -14.5, -14.6], "r²SCAN-D4": [-15.7, -15.6, -15.5, -15.4], "CCSD(T)": [-16.1, -15.9, -15.8, -15.7], "range": [2.1, 1.6, 1.4, 1.2]}, "ωB97M-V_log10_chance_per_collision": [-5.0, -5.2, -5.3, -5.4], "ωB97M-V_limited_at_300_°C_by": "a saddle", "ωB97M-V_tunnelling_factor_at_the_highest_saddle": [1.0, 1.0, 1.0, 1.0]}, "doubts": ["Some of these results are doubtful; see the notes after them."], "notes_on_the_results": {"doubts": ["Its highest saddle lies below the free reactants in electronic energy, where transition-state theory overstates the rate. No barrier was sought on the way into the complex before it."]}, "run_times": ["search over shapes, conformers and spins, with the learned potential OrbMol-v2, 4 runs (4 to 5 atoms): 10 to 18 s each on 4 vCPUs (AMD EPYC, Intel Xeon).", "ωB97X-D3(BJ) relaxations and vibrations, and single points in four functionals, in PySCF, 2 runs (5 atoms): 105 to 186 s each on 8 vCPUs (AMD EPYC).", "ωB97X-D3(BJ) relaxations and vibrations, and single points in four functionals, in PySCF (4 atoms): 217 s on 4 vCPUs (AMD EPYC).", "ωB97X-D3(BJ) relaxations and vibrations, and single points in four functionals, in PySCF (4 atoms): 336 s on 16 vCPUs (AMD EPYC).", "search for a reaction's path, with the learned potential OrbMol-v2, 2 runs (9 atoms): 122 to 195 s each on 16 vCPUs (AMD EPYC, Intel Xeon).", "ωB97X-D3(BJ) saddle search and vibrations, and single points in four functionals, in PySCF (9 atoms): 4,891 s on 16 vCPUs (AMD EPYC).", "ωB97X-D3(BJ) relaxation of a complex, its vibrations, and single points in four functionals, in PySCF, 2 runs (9 atoms): 3,662 to 4,048 s each on 16 vCPUs (AMD EPYC).", "CCSD(T) in a triple-zeta basis, and MP2 in that and a quadruple-zeta one, in PySCF (9 atoms): 17,654 s on 32 vCPUs (AMD EPYC).", "CCSD(T) in a triple-zeta basis, and MP2 in that and a quadruple-zeta one, in PySCF, 4 runs (4 to 5 atoms): 164 to 815 s each on 8 vCPUs (AMD EPYC)."]}